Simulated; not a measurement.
{"material": "Fd-3m C(100) on P2/c ScNbO₄(010)", "family": "junctions of semiconductors and insulators", "design": {"substrate": "ScNbO4", "film": "C", "fit": 1}, "method": "One abrupt interface between two stoichiometric slabs in vacuum, at 0 K, with the film strained to the substrate. Indices are on the axes of each space group's standard setting. Each crystal was relaxed beforehand in r²SCAN+rVV10 in VASP. The learned potential PET-MAD ranked its faces and endings, and with D3 chose the arrangement, and but for magnetic metals and some other magnets set the film's thinning and inner displacements and each slab's far face, which DFT holds as they are. r²SCAN+rVV10 in our DFT code (PAW, 480 eV, dipole correction) relaxed up to 6 Å on each side of the interface, and the same atoms of each slab alone, for up to three pairs of endings. The values are those of the pair with the highest work of separation less the cost of its two cuts, which is the potential's less what the bare slabs gain in DFT. Band edges are those of the unstrained bulk crystals in HSE06, plus any spin–orbit shift from r²SCAN in VASP, lined up by the atoms' potentials in each slab's middle, and followed to the interface along any field there.", "check_against_measurements": {"summary": "The valence offsets were compared with published measurements on 103 pairs, whatever face was measured, and the conduction offsets on 40, many of them derived from measured gaps. They were 0.91 and 0.93 eV off (root mean square). Half of the valence offsets were within 0.38 eV, but 19 missed by over 1 eV, and the worst by 3.9 eV. Sorted afterwards, those with a face that is said to be made neutral by a partly filled plane, or with a warning of a field, did no better than predicting no change, and those with a gap of over 6 eV were about 1.2 eV off. The work and the dipole are unchecked. About a fifth of the library was added after this comparison: most of its magnets, ordered alloys and semimetals, every crystal of over 24 atoms, and those with Pr, Nd or a noble gas.", "properties": {"valence offset": {"bar": "missed, with a mean error in a change of 0.92 eV, against a bar of 0.35 and 1.76 for predicting no change", "least_change_taken_as_resolved": "0.95 eV"}, "conduction offset": {"bar": "missed, with a mean error in a change of 0.70 eV, against a bar of 0.35 and 1.42 for predicting no change", "least_change_taken_as_resolved": "0.95 eV"}}}, "known_limit": "Our DFT code often warns that a k-mesh, which is shifted off Γ, lacks the crystal's symmetry. For 107 bulk crystals with that warning, the HSE06 gaps were within 0.1 eV of VASP's. Its effect on the slabs is untested.", "warnings": ["Nothing tests how far the two crystals would react in time, or whether this interface could be grown. Other faces, endings or oxygen contents can give very different values."], "caution": "Some of these results are doubtful; see the notes after them.", "substrate": {"formula": "ScNbO4", "space_group": "P2/c", "lattice_lengths_A": [4.818, 5.673, 5.089], "face": "(010)", "cells_in_the_ending": 1, "outer_planes_before_relaxing": "O₂, Sc at 0.4 Å, Nb at 1.2 Å, O₂ at 1.6 Å", "on_the_relaxed_bare_face": "each element's outermost atom lies at a depth of 0.0 Å for O, 0.6 Å for Sc and 1.1 Å for Nb", "hse06_gap_eV": 5.14, "r2scan_rvv10_gap_without_spin_orbit_coupling_eV": 4.0, "spin_orbit_coupling_included": true, "bare_ionisation_energy_eV": 8.05, "bare_electron_affinity_eV": 2.91}, "film": {"formula": "C", "space_group": "Fd-3m", "lattice_lengths_A": [3.559, 3.559, 3.559], "face": "(100)", "cells_in_the_ending": 1, "outer_planes_before_relaxing": "C, C at 0.9 Å, C at 1.8 Å, C at 2.7 Å", "note": "The lattice lengths are the unstrained crystal's, and the bare levels the strained film's.", "hse06_gap_eV": 5.3, "r2scan_rvv10_gap_without_spin_orbit_coupling_eV": 4.34, "spin_orbit_coupling_included": false, "bare_ionisation_energy_eV": 6.73, "bare_electron_affinity_eV": 1.43}, "fit": "4 cells of C(100) on 1 of ScNbO₄(010), with [01-1] along [100], in 24.5 Å² and 120 atoms; the film is strained by +1.3% and −4.5% in the plane and +0.4% along its normal", "values": {"valence_offset_eV": 3.31, "conduction_offset_eV": 3.48, "work_of_separation_J_per_m2": 2.3, "shortest_distance_across_A": 1.43, "interface_dipole_eV": 1.99, "alignment": "staggered (type II), with the lower conduction edge in ScNbO₄ and the higher valence edge in C"}, "standard_errors": {}, "definitions": {"valence_offset_eV": "The film's valence edge less the substrate's.", "conduction_offset_eV": "The film's conduction edge less the substrate's.", "work_of_separation_J_per_m2": "The energy to part the interface into two relaxed slabs, with the film still strained.", "shortest_distance_across_A": "The shortest distance between an atom of the substrate and one of the film.", "interface_dipole_eV": "How far joining raises the film's levels against the substrate's, from where a common vacuum level puts them."}, "search": ["the learned potential PET-MAD, with D3's dispersion, relaxed 32 placings, and has a work of separation of 2.04 J/m² for this one", "ScNbO₄ ends, before relaxing and in one cell of its face, in O₂, Sc at 0.4 Å, Nb at 1.2 Å, O₂ at 1.6 Å", "C ends, before relaxing and in one cell of its face, in C, C at 0.9 Å, C at 1.8 Å, C at 2.7 Å", "the far face of C, away from the interface, is capped with hydrogen, which the count of atoms includes"], "other_endings": [], "bonding": "shortest distance across 1.43 Å (C–O, the film's atom first); contacts within 1.17 times their covalent radii and 0.7 Å of both atoms' shortest: C–O 8.2 per nm² at 1.43–1.44 Å, C–Sc 4.1 per nm² at 2.23 Å, C–Nb 4.1 per nm² at 2.39 Å", "structure": {"cell_A": [[4.818, 0.0, 0.0], [0.102, 5.088, 0.0], [0.0, 0.0, 50.4]], "symbols": "O O Sc Nb O O O O Nb Sc O O O O Sc Nb O O O O Nb Sc O O O O Sc Nb O O O O Nb Sc O O O O Sc Nb O O O O Nb Sc O O C C C C C C C C C C C C C C C C H H C C C C C C C C C C C C C C C C H H C C C C C C C C C C C C C C C C H H C C C C C C C C C C C C C C C C H H", "substrate_atoms": 48, "positions_from_the_learned_potential_A": [[1.34, 4.84, 6.82], [3.61, 2.81, 6.82], [4.84, 1.28, 7.48], [2.48, 3.82, 7.89], [1.36, 2.3, 8.46], [3.5, 0.25, 8.46], [3.54, 2.81, 9.6], [1.42, 4.83, 9.6], [2.44, 1.28, 10.1], [0.08, 3.82, 10.79], [3.68, 0.46, 11.23], [1.18, 2.09, 11.23], [1.23, 4.61, 12.49], [3.74, 3.02, 12.49], [0.03, 1.27, 12.88], [2.49, 3.82, 13.64], [1.4, 2.23, 14.08], [3.47, 0.31, 14.08], [3.52, 2.86, 15.27], [1.45, 4.78, 15.27], [2.43, 1.27, 15.72], [4.89, 3.82, 16.48], [3.69, 0.47, 16.87], [1.18, 2.07, 16.87], [1.23, 4.61, 18.16], [3.74, 3.02, 18.16], [0.03, 1.27, 18.55], [2.49, 3.82, 19.31], [1.4, 2.23, 19.76], [3.47, 0.31, 19.76], [3.52, 2.86, 20.95], [1.45, 4.78, 20.95], [2.43, 1.27, 21.39], [4.89, 3.82, 22.15], [3.69, 0.47, 22.55], [1.18, 2.07, 22.55], [1.27, 4.67, 23.69], [3.74, 2.98, 23.78], [0.07, 1.27, 24.24], [2.48, 3.86, 24.84], [1.24, 2.5, 25.51], [3.62, 0.16, 25.54], [3.47, 2.69, 26.39], [1.4, 5.06, 26.25], [2.51, 1.27, 27.13], [0.17, 3.81, 27.11], [3.28, 4.73, 28.1], [0.79, 1.88, 28.0], [3.07, 0.76, 42.58], [1.86, 0.61, 41.73], [1.94, 4.42, 40.83], [3.15, 4.43, 39.94], [3.07, 0.61, 39.05], [1.87, 0.61, 38.16], [1.94, 4.43, 37.27], [3.15, 4.43, 36.38], [3.07, 0.61, 35.48], [1.87, 0.61, 34.59], [1.94, 4.43, 33.7], [3.15, 4.43, 32.81], [3.07, 0.61, 31.86], [1.86, 0.62, 30.93], [1.92, 4.35, 30.11], [3.14, 4.02, 29.32], [3.04, 1.76, 42.87], [3.1, 0.32, 43.58], [0.66, 0.76, 42.58], [4.27, 0.61, 41.73], [4.35, 4.42, 40.83], [0.74, 4.43, 39.94], [0.66, 0.61, 39.05], [4.27, 0.61, 38.16], [4.35, 4.43, 37.27], [0.74, 4.43, 36.38], [0.66, 0.61, 35.48], [4.27, 0.61, 34.59], [4.35, 4.43, 33.7], [0.73, 4.44, 32.8], [0.66, 0.62, 31.86], [4.27, 0.61, 30.93], [4.35, 4.32, 30.14], [0.71, 3.99, 29.29], [0.63, 1.76, 42.87], [0.7, 0.32, 43.58], [3.12, 3.3, 42.58], [1.92, 3.15, 41.73], [1.89, 1.88, 40.83], [3.1, 1.88, 39.94], [3.12, 3.16, 39.05], [1.92, 3.16, 38.16], [1.89, 1.88, 37.27], [3.09, 1.88, 36.38], [3.12, 3.16, 35.48], [1.92, 3.16, 34.59], [1.89, 1.88, 33.7], [3.09, 1.87, 32.81], [3.12, 3.15, 31.97], [1.93, 3.16, 31.11], [1.92, 2.0, 30.13], [3.09, 2.3, 29.22], [3.09, 4.3, 42.87], [3.16, 2.87, 43.58], [0.71, 3.3, 42.58], [4.32, 3.15, 41.73], [4.3, 1.88, 40.83], [0.69, 1.88, 39.94], [0.71, 3.16, 39.05], [4.32, 3.16, 38.16], [4.3, 1.88, 37.27], [0.69, 1.88, 36.38], [0.71, 3.16, 35.48], [4.32, 3.16, 34.59], [4.3, 1.88, 33.7], [0.69, 1.88, 32.8], [0.71, 3.16, 31.96], [4.32, 3.14, 31.11], [4.29, 1.97, 30.09], [0.71, 2.37, 29.34], [0.68, 4.3, 42.87], [0.75, 2.87, 43.58]], "relaxed_positions_A": [[1.34, 4.84, 6.82], [3.61, 2.81, 6.82], [4.84, 1.28, 7.48], [2.48, 3.82, 7.89], [1.36, 2.3, 8.46], [3.5, 0.25, 8.46], [3.54, 2.81, 9.6], [1.42, 4.83, 9.6], [2.44, 1.28, 10.1], [0.08, 3.82, 10.79], [3.68, 0.46, 11.23], [1.18, 2.09, 11.23], [1.23, 4.61, 12.49], [3.74, 3.02, 12.49], [0.03, 1.27, 12.88], [2.49, 3.82, 13.64], [1.4, 2.23, 14.08], [3.47, 0.31, 14.08], [3.52, 2.86, 15.27], [1.45, 4.78, 15.27], [2.43, 1.27, 15.72], [4.89, 3.82, 16.48], [3.69, 0.47, 16.87], [1.18, 2.07, 16.87], [1.23, 4.61, 18.16], [3.74, 3.02, 18.16], [0.03, 1.27, 18.55], [2.49, 3.82, 19.31], [1.4, 2.23, 19.76], [3.47, 0.31, 19.76], [3.52, 2.86, 20.95], [1.45, 4.78, 20.95], [2.43, 1.27, 21.39], [4.89, 3.82, 22.15], [3.69, 0.47, 22.55], [1.18, 2.07, 22.55], [1.28, 4.68, 23.69], [3.74, 2.98, 23.78], [0.06, 1.27, 24.27], [2.47, 3.86, 24.86], [1.23, 2.49, 25.48], [3.64, 0.14, 25.55], [3.47, 2.67, 26.4], [1.42, 5.03, 26.27], [2.53, 1.25, 27.17], [0.16, 3.8, 27.15], [3.3, 4.73, 28.11], [0.83, 1.89, 28.0], [3.08, 0.74, 42.61], [1.87, 0.59, 41.76], [1.95, 4.41, 40.86], [3.16, 4.41, 39.97], [3.08, 0.59, 39.08], [1.88, 0.59, 38.19], [1.95, 4.41, 37.3], [3.16, 4.41, 36.41], [3.08, 0.59, 35.51], [1.88, 0.59, 34.62], [1.95, 4.41, 33.73], [3.16, 4.42, 32.83], [3.08, 0.6, 31.89], [1.87, 0.61, 30.96], [1.93, 4.34, 30.14], [3.15, 4.02, 29.35], [3.05, 1.74, 42.9], [3.11, 0.31, 43.61], [0.67, 0.74, 42.61], [4.28, 0.59, 41.76], [4.36, 4.41, 40.86], [0.75, 4.41, 39.97], [0.67, 0.59, 39.08], [4.28, 0.59, 38.19], [4.36, 4.41, 37.3], [0.75, 4.41, 36.41], [0.67, 0.59, 35.51], [4.28, 0.59, 34.62], [4.36, 4.41, 33.73], [0.75, 4.42, 32.83], [0.67, 0.6, 31.89], [4.28, 0.59, 30.96], [4.36, 4.31, 30.17], [0.72, 3.98, 29.31], [0.64, 1.74, 42.9], [0.71, 0.31, 43.61], [3.13, 3.29, 42.61], [1.93, 3.13, 41.76], [1.9, 1.86, 40.86], [3.1, 1.87, 39.97], [3.13, 3.14, 39.08], [1.93, 3.14, 38.19], [1.9, 1.87, 37.3], [3.1, 1.87, 36.41], [3.13, 3.14, 35.51], [1.93, 3.14, 34.62], [1.9, 1.87, 33.73], [3.1, 1.86, 32.83], [3.13, 3.14, 32.0], [1.93, 3.15, 31.14], [1.92, 1.98, 30.16], [3.09, 2.28, 29.26], [3.1, 4.28, 42.9], [3.17, 2.85, 43.61], [0.72, 3.29, 42.61], [4.33, 3.13, 41.76], [4.31, 1.86, 40.86], [0.7, 1.87, 39.97], [0.72, 3.14, 39.08], [4.33, 3.14, 38.19], [4.31, 1.87, 37.3], [0.7, 1.87, 36.41], [0.72, 3.14, 35.51], [4.33, 3.14, 34.62], [4.31, 1.87, 33.73], [0.7, 1.86, 32.83], [0.72, 3.14, 32.0], [4.33, 3.13, 31.14], [4.3, 1.94, 30.11], [0.72, 2.35, 29.37], [0.69, 4.28, 42.9], [0.76, 2.85, 43.61]], "largest_force_eV_per_A": 0.193}, "notes_on_the_results": {"warnings": ["Alone, the slab of C has states deep in its gap, as a face that isn't fully reconstructed does. Its bare levels, the dipole and the work may therefore be far from a real surface's, and so may the line-up where the crystals hardly bond."]}, "run_times": ["structure search with the learned potential PET-MAD and D3 (120 atoms): 516 s on 16 vCPUs (AMD EPYC).", "r²SCAN+rVV10 potentials and edges of a bulk crystal in our DFT code, 2 runs (2 to 12 atoms): 5 to 7 s each on 16 vCPUs (AMD EPYC).", "HSE06 band edges of a bulk crystal in our DFT code, 2 runs (2 to 12 atoms): 4 to 7 s each on 16 vCPUs (AMD EPYC).", "r²SCAN+rVV10 relaxation of a slab in our DFT code, 4 runs (48 to 120 atoms): 49 to 834 s each on 16 vCPUs (AMD EPYC, Intel Xeon).", "r²SCAN+rVV10 single point of a slab in our DFT code, 3 runs (48 to 120 atoms): 20 to 206 s each on 16 vCPUs (AMD EPYC)."]}